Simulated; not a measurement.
{"property": "energy of slip along a plane", "host": "TiSi", "host_structure": "FeB-type", "slip": "slip by [0 1 0] on (0 0 1)", "series": ["The slip by [0 1 0] on (0 0 1) in FeB-type crystals", "Slip in FeB-type TiSi"], "definition": "It's the generalised stacking-fault energy: the excess over the perfect crystal, for each unit of area, as the crystal above a plane slips on that below. Its highest value is the unstable fault energy, and isn't a dislocation's Peierls barrier. On the straight path the atoms and the cell relax only along the normal. Its second half mirrors its first. On the free path they also relax sideways, at right angles to the vector. No atom relaxes along the vector, and the plane keeps its smallest cell, so a lower route may exist. This slip was chosen for its wide gap and short vector, and needn't be one that the crystal uses. Where the plane has unlike gaps between its layers of atoms, the curve is for one of them, which the structure shows.", "method": "r²SCAN, with plane waves and PAW, in a leaning periodic cell of 32 atoms with no vacuum, and one slip plane in its 20 Å. The learned potential PET-MAD mapped 143 shifts, up to 1.3 Å to either side of the straight path, in each of 2 gaps between atomic planes, and chose the gap. Its lowest route gave the free path's starts. The plane waves faded out smoothly about a cutoff of 360 eV, with Gaussian smearing of 0.2 eV, and energies are taken to zero width. It was relaxed on 9×5×2 (generalised) k-points, and its energy is on 15×9×3 (generalised). The DFT code's search for lower electronic states ran on each final structure, on the coarser mesh, and included magnetic ones. PBEsol, RPBE and LDA repeated the highest points as single points on r²SCAN's structures, at 330, 330 and 330 eV. The structures were scaled by 0.995 for PBEsol, 1.011 for RPBE and 0.987 for LDA, which brings the pure host to that functional's own volume. There is no spin–orbit coupling, and no vibration or temperature. Neighbours are listed out to 3.02 Å, or to 1.22 times the nearest one's distance if that is more.", "known_errors": "The energy of slip hasn't been checked against measurements. Cells half as long again moved six curves' tops by 0.3% on average. A search on a wider grid, with about four times the points, found no lower unbroken path for any of 20 curves drawn at random.", "doubts": ["Some of these results are doubtful; see the notes after them."], "geometry_r2SCAN": {"vector_in_the_printed_cells_ang": [-3.631, 0.0, 0.0], "its_length_ang": 3.631, "gap_between_the_atomic_planes_ang": 1.28}, "straight_path": {"highest_energy_mJ_per_m2": {"r2SCAN": 3113, "PBEsol": 3183, "RPBE": 2811, "LDA": 3293}, "agreement": "The methods agree on the sign. They span 482, or 16% of their mean size.", "its_share_of_the_vector": 0.5, "steepest_slope_r2SCAN_GPa": 26.94, "curve_r2SCAN": {"share_of_the_vector": [0.071, 0.143, 0.214, 0.286, 0.357, 0.429, 0.5], "energy_mJ_per_m2": [184, 660, 1302, 1991, 2595, 2997, 3113], "restoring_stress_GPa": [13.49, 22.18, 26.38, 25.49, 19.58, 9.4, 0.0], "expansion_along_the_normal_ang": [0.01, 0.06, 0.12, 0.23, 0.35, 0.5, 0.65], "largest_moment_muB": [0.0, 0.0, 0.0, 0.0, 0.0, 0.32, 0.49], "shortest_distance_across_the_plane_ang": ["Si–Si 2.25", "Si–Si 2.19", "Si–Si 2.18", "Si–Si 2.19", "Si–Si 2.22", "Si–Si 2.25", "Si–Si 2.29"]}, "at_the_highest_point_r2SCAN": {"on_the_coarser_mesh_mJ_per_m2": 3121, "nearest_inequivalent_atoms": [{"element": "Ti", "height_ang": -3.5, "neighbours_ang": "1 Si at 2.539, 4 Si at 2.573, 1 Si at 2.700, 1 Si at 2.871", "bader_charge_e": 1.26, "moment_muB": 0.07}, {"element": "Si", "height_ang": -3.47, "neighbours_ang": "2 Si at 2.462, 2 Ti at 2.573, 2 Ti at 2.585, 1 Ti at 2.612, 1 Ti at 2.673, 1 Ti at 2.708", "bader_charge_e": -1.35, "moment_muB": 0.01}, {"element": "Ti", "height_ang": -2.29, "neighbours_ang": "1 Si at 2.493, 2 Si at 2.595, 2 Si at 2.600, 1 Si at 2.673", "bader_charge_e": 1.21, "moment_muB": 0.11}, {"element": "Si", "height_ang": -1.91, "neighbours_ang": "2 Si at 2.462, 2 Ti at 2.522, 2 Ti at 2.600, 1 Ti at 2.851, 1 Ti at 2.871", "bader_charge_e": -1.04, "moment_muB": 0.03}, {"element": "Si", "height_ang": -1.11, "neighbours_ang": "1 Si at 2.287, 1 Ti at 2.539, 2 Ti at 2.581, 2 Ti at 2.595", "bader_charge_e": -1.17, "moment_muB": 0.03}, {"element": "Ti", "height_ang": -0.9, "neighbours_ang": "2 Si at 2.522, 2 Si at 2.581, 1 Si at 2.708, 1 Ti at 2.918", "bader_charge_e": 1.13, "moment_muB": 0.49}], "cell_ang": [[3.631, 0.0, 0.0], [0.0, 6.506, 0.0], [-1.816, 0.0, 20.61]], "atoms_ang": ["Ti 0.908 2.109 0.517", "Si 2.724 0.286 0.596", "Si 2.724 3.539 1.657", "Ti 0.908 5.362 1.728", "Ti 2.724 1.145 3.000", "Si 0.908 2.967 3.107", "Si 0.908 6.220 4.124", "Ti 2.724 4.398 4.240", "Ti 0.908 2.109 5.549", "Si 2.724 0.286 5.553", "Si 2.724 3.539 6.706", "Ti 0.908 5.362 6.684", "Ti 2.724 1.145 7.894", "Si 0.908 2.967 8.267", "Si 0.908 6.220 9.073", "Ti 2.724 4.398 9.275", "Ti -0.908 2.109 11.084", "Si 0.908 0.286 11.287", "Si 0.908 3.539 12.092", "Ti -0.908 5.362 12.466", "Ti 0.908 1.145 13.676", "Si -0.908 2.967 13.653", "Si -0.908 6.220 14.806", "Ti 0.908 4.398 14.810", "Ti -0.908 2.109 16.120", "Si 0.908 0.286 16.236", "Si 0.908 3.539 17.252", "Ti -0.908 5.362 17.359", "Ti 0.908 1.145 18.632", "Si -0.908 2.967 18.703", "Si -0.908 6.220 19.764", "Ti 0.908 4.398 19.842"]}}, "free_path": "It leapt 0.9 Å sideways between two points, past a ridge that wasn't calculated, so it gives no barrier.", "perfect_crystal_r2SCAN": {"space_group": "Pnma (62)", "unstrained_cell_to_which_the_indices_refer": {"a_ang": 6.506, "b_ang": 3.631, "c_ang": 4.99, "alpha": 90.0, "beta": 90.0, "gamma": 90.0}, "bulk_modulus_at_fixed_shape_and_sites_GPa": 155, "atoms": [{"element": "Ti", "neighbours_ang": "1 Si at 2.561, 4 Si at 2.574, 1 Si at 2.716, 1 Si at 2.755", "bader_charge_e": 1.25}, {"element": "Si", "neighbours_ang": "2 Si at 2.389, 1 Ti at 2.561, 4 Ti at 2.574, 1 Ti at 2.716, 1 Ti at 2.755", "bader_charge_e": -1.25}]}, "notes_on_the_results": {"doubts": ["r²SCAN gave atoms moments of up to 0.49 μB, though the host isn't a magnet. It tends to overstate metals' magnetism."]}, "run_times": ["r²SCAN relaxation of the perfect crystal, in the DFT code (8 atoms): 78 s on 8 vCPUs (AMD EPYC).", "a search of paths of slip on the learned potential PET-MAD (24 atoms): 74 s on 16 vCPUs (AMD EPYC).", "r²SCAN single points of the perfect crystal, in the DFT code (32 atoms): 94 s on 8 vCPUs (AMD EPYC).", "r²SCAN relaxations and single points along a slip, in the DFT code, 22 runs (32 atoms): 107 to 745 s each on 16 vCPUs (AMD EPYC).", "PBEsol search for the perfect crystal's volume, in the DFT code (8 atoms): 22 s on 8 vCPUs (AMD EPYC).", "PBEsol single points on r²SCAN's structures, in the DFT code (32 atoms): 148 s on 16 vCPUs (AMD EPYC).", "RPBE search for the perfect crystal's volume, in the DFT code (8 atoms): 38 s on 8 vCPUs (AMD EPYC).", "RPBE single points on r²SCAN's structures, in the DFT code (32 atoms): 167 s on 16 vCPUs (AMD EPYC).", "LDA search for the perfect crystal's volume, in the DFT code (8 atoms): 21 s on 8 vCPUs (AMD EPYC).", "LDA single points on r²SCAN's structures, in the DFT code (32 atoms): 117 s on 16 vCPUs (AMD EPYC)."]}